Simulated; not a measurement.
{"material": "C2/m TaAs₂(20-1) on P4₂/mbc PdSe(100)", "family": "metals on semiconductors and insulators", "design": {"substrate": "PdSe", "film": "TaAs2", "fit": 1}, "method": "One abrupt interface between two stoichiometric slabs in vacuum, at 0 K, with the film strained to the substrate. Indices are on the axes of each space group's standard setting. Each crystal was relaxed beforehand in r²SCAN+rVV10 in VASP. The learned potential PET-MAD ranked its faces and endings, and with D3 chose the arrangement, and but for magnetic metals and some other magnets set the film's thinning and inner displacements and each slab's far face, which DFT holds as they are. r²SCAN+rVV10 in our DFT code (PAW, 480 eV, dipole correction) relaxed up to 6 Å on each side of the interface, and the same atoms of each slab alone, for up to three pairs of endings. The values are those of the pair with the highest work of separation less the cost of its two cuts, which is the potential's less what the bare slabs gain in DFT. Band edges are those of the unstrained bulk crystals in HSE06, plus any spin–orbit shift from r²SCAN in VASP, lined up by the atoms' potentials in each slab's middle, and followed to the interface along any field there.", "check_against_measurements": {"summary": "The barriers were compared with published measurements on 249 pairs, whatever face was measured and with a pair's two barriers related by its measured gap, and were 0.45 eV off for electrons and 0.53 for holes (root mean square), with the largest misses on wide gaps. Their differences between two substrates under one metal beat predicting none, though for electrons only narrowly without the gaps of over 5 eV, but those between two metals on one substrate didn't: they were 0.44 eV off against 0.38, though 70% of those measured at 0.2 eV or more had the right sign. The works were compared with those of 62 pairs, mostly from liquid drops on ceramics or glass and then raised by 28% (the median by which the solid metals' calculated surface energies exceed their liquids' measured surface tensions), and were 0.76 J/m² too high on average, most of all on nitrides, SiC and diamond, and their differences were worse than predicting none (1.04 against 0.54 J/m²). The dipole is unchecked. Where two metals' barriers were calculated to differ by 0.65 eV or more, the measured difference was typically a third of that, so a ranking of metals is the calculation's, and may not hold in real contacts. The 25 electron barriers that were calculated at 0.6 eV or less, with 1.5 eV or more for holes, were 0.5 eV too low on average. About a fifth of the library was added after this comparison: most of its magnets, ordered alloys and semimetals, every crystal of over 24 atoms, and those with Pr, Nd or a noble gas. Eleven electron barriers with those metals, seven of them Cr's, were then 0.77 eV off, or 0.43 without Cr on BN, which was 2.2 eV too low. Three more were stopped unfinished.", "properties": {"electron barrier": {"bar": "missed, with an error in a change of substrate of 0.63 eV, against a bar of 0.40 and 1.31 for predicting no change", "least_change_taken_as_resolved": "0.65 eV"}, "hole barrier": {"bar": "missed, with an error in a change of substrate of 0.80 eV, against a bar of 0.40 and 1.71 for predicting no change", "least_change_taken_as_resolved": "0.8 eV"}}, "failed": {"a barrier's change between two metals on one substrate": "an error of 0.44 eV, against a bar of 0.40 and 0.38 for predicting no change", "work of separation": "an error in a change of 1.04 J/m², against a bar of 0.45 and 0.54 for predicting no change"}}, "known_limit": "Against measurements of liquid metals on crystals with a gap, this method's works of separation did worse than predicting no change. They are those of ideal, clean faces, and can be many times the measured ones, above all on diamond, SiC and nitrides.", "warnings": ["Only those faces of PdSe that have small cells were tried, so it may have one of lower energy.", "Nothing tests how far the two crystals would react in time, or whether this interface could be grown. Other faces, endings or oxygen contents can give very different values."], "caution": "Some of these results are doubtful; see the notes after them.", "substrate": {"formula": "PdSe", "space_group": "P4_2/mbc", "lattice_lengths_A": [11.649, 11.649, 7.026], "face": "(100)", "cells_in_the_ending": 1, "outer_planes_before_relaxing": "Pd, Pd₂Se₄ at 0.7 Å, Pd₂ at 1.1 Å, Se₂ at 1.5 Å", "on_the_relaxed_bare_face": "each element's outermost atom lies at a depth of 0.0 Å for Se and 0.2 Å for Pd", "hse06_gap_eV": 0.91, "r2scan_rvv10_gap_without_spin_orbit_coupling_eV": 0.36, "spin_orbit_coupling_included": true, "bare_ionisation_energy_eV": 6.12, "bare_electron_affinity_eV": 5.21}, "film": {"formula": "TaAs2", "space_group": "C2/m", "lattice_lengths_A": [9.348, 3.406, 7.78], "face": "(20-1)", "cells_in_the_ending": 1, "outer_planes_before_relaxing": "As₂, Ta at 0.8 Å, Ta at 1.9 Å, As₂ at 2.6 Å", "on_the_relaxed_bare_face": "each element's outermost atom lies at a depth of 0.0 Å for As and 0.9 Å for Ta", "note": "The lattice lengths are the unstrained crystal's, and the bare levels the strained film's.", "bare_work_function_eV": 5.15}, "fit": "7 cells of TaAs₂(20-1) on 2 of PdSe(100), with [102] along [01-1], in 163.7 Å² and 318 atoms; the film is strained by +2.5% and −1.5% in the plane and +0.0% along its normal", "values": {"electron_barrier_eV": 0.19, "hole_barrier_eV": 0.72, "work_of_separation_J_per_m2": 1.5, "shortest_distance_across_A": 2.37, "interface_dipole_eV": -0.25}, "standard_errors": {"electron_barrier_eV": 0.2, "hole_barrier_eV": 0.2, "interface_dipole_eV": 0.2}, "definitions": {"electron_barrier_eV": "The substrate's conduction edge less the Fermi level.", "hole_barrier_eV": "The Fermi level less the substrate's valence edge.", "work_of_separation_J_per_m2": "The energy to part the interface into two relaxed slabs, with the film still strained.", "shortest_distance_across_A": "The shortest distance between an atom of the substrate and one of the film.", "interface_dipole_eV": "How far joining raises the film's levels against the substrate's, from where a common vacuum level puts them.", "standard_errors": "Rough allowances for tied endings, a field in a slab, charge in r²SCAN's bands or a semimetal's gap on the k-mesh. They aren't statistical, and leave out the method's own error."}, "search": ["the learned potential PET-MAD, with D3's dispersion, relaxed 32 placings of 2 pairs of endings, and has a work of separation of 1.63 J/m² for this one", "PdSe ends, before relaxing and in one cell of its face, in Pd, Pd₂Se₄ at 0.7 Å, Pd₂ at 1.1 Å, Se₂ at 1.5 Å", "TaAs₂ ends, before relaxing and in one cell of its face, in As₂, Ta at 0.8 Å, Ta at 1.9 Å, As₂ at 2.6 Å"], "other_endings": ["in the same DFT with PdSe ending in Pd, Se₂ at 0.6 Å, Pd₂ at 1.1 Å, Pd₂Se₄ at 1.5 Å, which ranks 0.21 J/m² behind: electron barrier 0.18 eV, hole barrier 0.72 eV, dipole −0.09 eV and work of separation 1.35 J/m², with a bare ionisation energy of 5.96 eV for PdSe and As–Pd nearest across (its joined cell's furthest atom, of Pd, moved 1.18 Å; less sure, for charge in r²SCAN's own bands and states deep in a bare slab's gap)"], "bonding": "shortest distance across 2.37 Å (As–Pd, the film's atom first); contacts within 1.17 times their covalent radii and 0.7 Å of both atoms' shortest: As–Pd 7.3 per nm² at 2.37–2.81 Å, As–Se 3.1 per nm² at 2.45–2.77 Å, Ta–Se 1.8 per nm² at 2.86–3.01 Å, Ta–Pd 1.2 per nm² at 2.92–3.17 Å", "structure": {"cell_A": [[7.026, 11.649, 0.0], [-7.026, 11.649, 0.0], [0.0, 0.0, 50.4]], "symbols": "Pd Se Se Se Se Pd Pd Pd Pd Se Se Pd Pd Se Se Pd Pd Pd Pd Se Se Se Se Pd Pd Se Se Se Se Pd Pd Pd Pd Se Se Pd Pd Se Se Pd Pd Pd Pd Se Se Se Se Pd Pd Se Se Se Se Pd Pd Pd Pd Se Se Pd Pd Se Se Pd Pd Pd Pd Se Se Se Se Pd Pd Se Se Se Se Pd Pd Pd Pd Se Se Pd Pd Se Se Pd Pd Pd Pd Se Se Se Se Pd Pd Se Se Se Se Pd Pd Pd Pd Se Se Pd Pd Se Se Pd Pd Pd Pd Se Se Se Se Pd Pd Se Se Se Se Pd Pd Pd Pd Se Se Pd Pd Se Se Pd Pd Pd Pd Se Se Se Se Pd Pd Se Se Se Se Pd Pd Pd Pd Se Se Pd Pd Se Se Pd Pd Pd Pd Se Se Se Se Pd Pd Se Se Se Se Pd Pd Pd Pd Se Se Pd Pd Se Se Pd Pd Pd Pd Se Se Se Se Pd As As Ta Ta As As As As Ta Ta As As As As Ta Ta As As As As Ta Ta As As As As Ta Ta As As As As Ta Ta As As As As Ta Ta As As As As Ta Ta As As As As Ta Ta As As As As Ta Ta As As As As Ta Ta As As As As Ta Ta As As As As Ta Ta As As As As Ta Ta As As As As Ta Ta As As As As Ta Ta As As As As Ta Ta As As As As Ta Ta As As As As Ta Ta As As As As Ta Ta As As As As Ta Ta As As", "substrate_atoms": 192, "positions_from_the_learned_potential_A": [[0.0, 2.46, 7.77], [1.67, 4.37, 7.59], [-1.66, 16.02, 7.59], [5.42, 9.22, 7.85], [1.61, 9.21, 7.85], [-1.47, 18.46, 8.19], [1.48, 6.81, 8.18], [3.51, 10.69, 8.32], [-3.51, 14.55, 8.28], [-5.12, 12.74, 8.64], [-1.9, 12.73, 8.64], [0.01, 4.52, 9.49], [0.0, 9.86, 9.62], [1.95, 7.1, 10.5], [-1.95, 18.75, 10.5], [3.51, 9.01, 10.75], [-3.51, 16.94, 11.03], [-5.3, 12.95, 11.08], [-1.73, 12.95, 11.08], [-1.61, 15.41, 11.18], [1.61, 3.76, 11.18], [5.32, 10.52, 11.27], [1.7, 10.52, 11.27], [-0.0, 7.31, 11.95], [-0.0, 4.31, 12.94], [-5.27, 12.77, 13.54], [-1.76, 12.77, 13.54], [1.58, 7.89, 13.7], [-1.58, 19.54, 13.7], [5.27, 10.33, 13.73], [1.76, 10.33, 13.73], [3.51, 6.35, 13.93], [-3.51, 14.35, 14.08], [-1.93, 16.19, 14.48], [1.93, 4.54, 14.48], [0.0, 1.66, 15.11], [-0.0, 7.48, 15.54], [5.09, 10.37, 16.18], [1.93, 10.37, 16.18], [3.51, 8.52, 16.58], [-3.51, 12.17, 16.73], [1.76, 4.51, 16.93], [-1.76, 16.16, 16.93], [-5.44, 13.71, 16.96], [-1.58, 13.71, 16.96], [-1.76, 18.6, 17.12], [1.76, 6.95, 17.12], [0.0, 10.14, 17.72], [-0.0, 1.51, 18.77], [1.76, 4.7, 19.37], [-1.76, 16.35, 19.37], [5.44, 9.59, 19.52], [1.58, 9.59, 19.52], [-1.76, 18.79, 19.56], [1.76, 7.14, 19.56], [3.51, 11.12, 19.75], [-3.51, 14.78, 19.9], [-5.09, 12.93, 20.3], [-1.93, 12.93, 20.3], [0.0, 4.16, 20.94], [0.0, 9.99, 21.37], [1.93, 7.1, 22.0], [-1.93, 18.75, 22.0], [3.51, 8.95, 22.41], [-3.51, 16.95, 22.55], [-5.27, 12.96, 22.75], [-1.76, 12.96, 22.75], [-1.58, 15.41, 22.78], [1.58, 3.76, 22.78], [5.27, 10.52, 22.94], [1.76, 10.52, 22.94], [0.0, 7.34, 23.54], [-0.01, 4.33, 24.58], [-5.23, 12.71, 25.18], [-1.72, 12.74, 25.19], [1.58, 7.92, 25.33], [-1.66, 19.54, 25.27], [5.29, 10.33, 25.36], [1.82, 10.35, 25.38], [3.47, 6.36, 25.48], [-3.5, 14.34, 25.64], [-1.95, 16.19, 26.03], [1.92, 4.58, 26.05], [0.18, 1.68, 26.89], [-0.05, 7.5, 27.11], [5.18, 10.36, 27.78], [1.95, 10.5, 27.82], [3.52, 8.65, 28.32], [-3.63, 12.1, 28.21], [1.98, 4.91, 28.53], [-1.97, 15.85, 28.48], [-5.06, 14.09, 28.5], [-1.67, 13.47, 28.48], [-2.0, 18.31, 28.79], [1.61, 7.32, 28.82], [-0.21, 10.76, 29.26], [0.0, 14.11, 7.77], [1.67, 16.02, 7.59], [-1.66, 4.37, 7.59], [-1.61, 9.22, 7.85], [-5.41, 9.21, 7.85], [-1.47, 6.81, 8.19], [1.48, 18.45, 8.18], [-3.51, 10.69, 8.32], [3.52, 14.55, 8.28], [1.91, 12.74, 8.64], [5.13, 12.73, 8.64], [0.01, 16.17, 9.49], [0.0, 21.51, 9.62], [1.95, 18.75, 10.5], [-1.95, 7.1, 10.5], [-3.51, 9.01, 10.75], [3.51, 16.94, 11.03], [1.73, 12.95, 11.08], [5.3, 12.95, 11.08], [-1.61, 3.76, 11.18], [1.61, 15.4, 11.18], [-1.7, 10.52, 11.27], [-5.33, 10.52, 11.27], [-0.0, 18.96, 11.95], [0.0, 15.96, 12.94], [1.76, 12.77, 13.54], [5.27, 12.77, 13.54], [1.58, 19.54, 13.7], [-1.58, 7.89, 13.7], [-1.76, 10.33, 13.73], [-5.27, 10.33, 13.73], [-3.51, 6.35, 13.93], [3.51, 14.35, 14.08], [-1.93, 4.54, 14.48], [1.93, 16.19, 14.48], [-0.0, 13.31, 15.11], [0.0, 19.13, 15.54], [-1.93, 10.37, 16.18], [-5.09, 10.37, 16.18], [-3.51, 8.52, 16.58], [3.51, 12.17, 16.73], [1.76, 16.16, 16.93], [-1.76, 4.51, 16.93], [1.58, 13.71, 16.96], [5.44, 13.71, 16.96], [-1.76, 6.95, 17.12], [1.76, 18.6, 17.12], [0.0, 21.78, 17.72], [0.0, 13.16, 18.77], [1.76, 16.35, 19.37], [-1.76, 4.7, 19.37], [-1.58, 9.59, 19.52], [-5.44, 9.59, 19.52], [-1.76, 7.14, 19.56], [1.76, 18.79, 19.56], [-3.51, 11.12, 19.75], [3.51, 14.78, 19.9], [1.93, 12.93, 20.3], [5.09, 12.93, 20.3], [0.0, 15.81, 20.94], [0.0, 21.64, 21.37], [1.93, 18.75, 22.0], [-1.93, 7.1, 22.0], [-3.51, 8.95, 22.41], [3.51, 16.95, 22.55], [1.76, 12.96, 22.75], [5.27, 12.96, 22.75], [-1.58, 3.76, 22.78], [1.58, 15.41, 22.78], [-1.76, 10.52, 22.94], [-5.27, 10.52, 22.94], [0.0, 18.99, 23.54], [0.01, 15.94, 24.59], [1.82, 12.78, 25.19], [5.41, 12.79, 25.25], [1.54, 19.45, 25.38], [-1.64, 7.84, 25.29], [-1.82, 10.28, 25.35], [-5.29, 10.25, 25.38], [-3.53, 6.29, 25.64], [3.58, 14.3, 25.78], [-1.89, 4.5, 26.2], [1.94, 16.13, 26.21], [0.05, 13.2, 26.81], [-0.16, 18.88, 27.09], [-2.09, 10.25, 27.75], [-5.19, 10.23, 27.8], [-3.61, 8.4, 28.33], [3.69, 12.2, 28.4], [2.15, 16.26, 28.82], [-1.62, 4.3, 28.71], [1.79, 13.79, 28.54], [5.79, 13.54, 28.81], [-1.72, 6.76, 28.68], [1.51, 18.55, 28.75], [-0.11, 20.83, 29.01], [2.19, 5.38, 42.81], [0.32, 2.15, 42.6], [-0.28, 4.61, 41.92], [6.18, 12.01, 40.9], [-1.38, 2.87, 40.29], [1.67, 4.51, 40.03], [6.02, 11.79, 38.17], [-0.99, 3.45, 37.95], [1.51, 4.29, 37.35], [4.96, 13.35, 36.25], [0.42, 2.54, 35.65], [0.44, 5.84, 35.43], [4.79, 13.14, 33.57], [0.8, 3.11, 33.31], [0.27, 5.63, 32.71], [-0.41, 1.45, 31.6], [-0.92, 3.94, 31.01], [2.26, 5.45, 30.87], [-0.82, 7.05, 42.81], [4.33, 15.46, 42.6], [-3.29, 6.27, 41.92], [3.17, 13.67, 40.9], [2.63, 16.18, 40.29], [-1.35, 6.17, 40.03], [3.01, 13.45, 38.17], [3.03, 16.76, 37.95], [-1.5, 5.95, 37.35], [1.95, 15.01, 36.25], [4.43, 15.85, 35.65], [-2.58, 7.52, 35.42], [1.77, 14.8, 33.6], [-2.22, 4.81, 33.33], [-2.77, 7.3, 32.71], [3.69, 14.68, 31.74], [3.14, 17.09, 31.04], [-0.83, 7.28, 30.9], [4.19, 12.04, 42.81], [2.32, 8.8, 42.6], [1.73, 11.27, 41.92], [1.17, 7.02, 40.9], [0.62, 9.53, 40.29], [3.67, 11.16, 40.03], [1.0, 6.8, 38.17], [1.02, 10.11, 37.95], [3.51, 10.94, 37.35], [-0.06, 8.36, 36.25], [2.43, 9.2, 35.65], [2.44, 12.49, 35.44], [-0.23, 8.13, 33.56], [2.84, 9.73, 33.3], [2.27, 12.26, 32.77], [1.69, 7.97, 31.59], [1.24, 10.48, 31.1], [4.16, 12.22, 30.91], [-3.83, 8.71, 42.81], [1.32, 17.12, 42.6], [0.73, 19.59, 41.92], [0.16, 15.34, 40.9], [-0.38, 17.85, 40.29], [-4.36, 7.84, 40.03], [0.0, 15.12, 38.17], [0.02, 18.43, 37.95], [-4.52, 7.62, 37.35], [-1.07, 16.68, 36.25], [1.42, 17.52, 35.65], [1.44, 20.83, 35.43], [-1.23, 16.46, 33.56], [1.79, 18.11, 33.33], [1.33, 20.65, 32.72], [0.73, 16.33, 31.71], [0.26, 18.91, 31.03], [-3.69, 8.98, 30.85], [1.18, 13.7, 42.81], [-0.69, 10.47, 42.6], [-1.28, 12.93, 41.92], [-1.85, 8.68, 40.9], [-2.39, 11.19, 40.29], [0.66, 12.83, 40.03], [-2.01, 8.46, 38.17], [-1.99, 11.77, 37.95], [0.5, 12.61, 37.35], [-3.07, 10.02, 36.25], [-0.58, 10.86, 35.65], [-0.58, 14.16, 35.43], [-3.22, 9.83, 33.55], [-0.2, 11.44, 33.32], [-0.74, 13.93, 32.71], [-1.28, 9.71, 31.71], [-1.74, 12.22, 30.89], [1.26, 13.88, 30.92], [-1.83, 15.37, 42.81], [-3.7, 12.13, 42.6], [-4.29, 14.59, 41.92], [-4.86, 10.35, 40.9], [-5.4, 12.85, 40.29], [-2.35, 14.49, 40.03], [-5.02, 10.12, 38.17], [-5.0, 13.44, 37.95], [-2.51, 14.27, 37.35], [-6.08, 11.68, 36.25], [-3.6, 12.52, 35.65], [-3.58, 15.83, 35.42], [-6.24, 11.51, 33.52], [-3.2, 13.09, 33.32], [-3.71, 15.57, 32.71], [-4.25, 11.39, 31.62], [-4.96, 13.83, 30.96], [-1.74, 15.61, 30.86], [0.18, 22.02, 42.81], [-1.69, 18.79, 42.6], [4.74, 9.6, 41.92], [-2.85, 17.0, 40.9], [3.64, 7.86, 40.29], [-0.34, 21.15, 40.03], [-3.01, 16.78, 38.17], [4.03, 8.44, 37.95], [-0.5, 20.93, 37.35], [2.95, 6.69, 36.25], [-1.59, 19.18, 35.65], [5.46, 10.84, 35.43], [2.81, 6.45, 33.52], [-1.18, 19.77, 33.29], [5.3, 10.62, 32.72], [-2.26, 18.05, 31.6], [4.11, 8.88, 30.98], [0.27, 22.3, 30.88]], "relaxed_positions_A": [[0.0, 2.46, 7.77], [1.67, 4.37, 7.59], [-1.66, 16.02, 7.59], [5.42, 9.22, 7.85], [1.61, 9.21, 7.85], [-1.47, 18.46, 8.19], [1.48, 6.81, 8.18], [3.51, 10.69, 8.32], [-3.51, 14.55, 8.28], [-5.12, 12.74, 8.64], [-1.9, 12.73, 8.64], [0.01, 4.52, 9.49], [0.0, 9.86, 9.62], [1.95, 7.1, 10.5], [-1.95, 18.75, 10.5], [3.51, 9.01, 10.75], [-3.51, 16.94, 11.03], [-5.3, 12.95, 11.08], [-1.73, 12.95, 11.08], [-1.61, 15.41, 11.18], [1.61, 3.76, 11.18], [5.32, 10.52, 11.27], [1.7, 10.52, 11.27], [-0.0, 7.31, 11.95], [0.0, 4.31, 12.94], [-5.27, 12.77, 13.54], [-1.76, 12.77, 13.54], [1.58, 7.89, 13.7], [-1.58, 19.54, 13.7], [5.27, 10.33, 13.73], [1.76, 10.33, 13.73], [3.51, 6.35, 13.93], [-3.51, 14.35, 14.08], [-1.93, 16.19, 14.48], [1.93, 4.54, 14.48], [0.0, 1.66, 15.11], [0.0, 7.48, 15.54], [5.09, 10.37, 16.18], [1.93, 10.37, 16.18], [3.51, 8.52, 16.58], [-3.51, 12.17, 16.73], [1.76, 4.51, 16.93], [-1.76, 16.16, 16.93], [-5.44, 13.71, 16.96], [-1.58, 13.71, 16.96], [-1.76, 18.6, 17.12], [1.76, 6.95, 17.12], [0.0, 10.14, 17.72], [0.0, 1.51, 18.77], [1.76, 4.7, 19.37], [-1.76, 16.35, 19.37], [5.44, 9.59, 19.52], [1.58, 9.59, 19.52], [-1.76, 18.79, 19.56], [1.76, 7.14, 19.56], [3.51, 11.12, 19.75], [-3.51, 14.78, 19.9], [-5.09, 12.93, 20.3], [-1.93, 12.93, 20.3], [0.0, 4.16, 20.94], [0.0, 9.99, 21.37], [1.93, 7.1, 22.0], [-1.93, 18.75, 22.0], [3.51, 8.95, 22.41], [-3.51, 16.95, 22.55], [-5.27, 12.96, 22.75], [-1.76, 12.96, 22.75], [-1.58, 15.41, 22.78], [1.58, 3.76, 22.78], [5.27, 10.52, 22.94], [1.76, 10.52, 22.94], [0.0, 7.34, 23.54], [-0.02, 4.33, 24.58], [-5.24, 12.73, 25.18], [-1.72, 12.75, 25.2], [1.57, 7.92, 25.34], [-1.66, 19.53, 25.29], [5.22, 10.32, 25.36], [1.82, 10.36, 25.38], [3.47, 6.34, 25.48], [-3.5, 14.34, 25.69], [-1.94, 16.19, 26.04], [1.9, 4.58, 26.08], [0.18, 1.71, 26.91], [-0.07, 7.52, 27.13], [5.19, 10.41, 27.77], [1.94, 10.53, 27.81], [3.49, 8.71, 28.37], [-3.6, 12.13, 28.14], [1.97, 4.92, 28.57], [-1.95, 15.84, 28.49], [-5.06, 14.1, 28.56], [-1.63, 13.47, 28.52], [-2.07, 18.32, 28.79], [1.6, 7.34, 28.85], [-0.22, 10.8, 29.28], [0.0, 14.11, 7.77], [1.67, 16.02, 7.59], [-1.66, 4.37, 7.59], [-1.61, 9.22, 7.85], [-5.41, 9.21, 7.85], [-1.47, 6.81, 8.19], [1.48, 18.45, 8.18], [-3.51, 10.69, 8.32], [3.52, 14.55, 8.28], [1.91, 12.74, 8.64], [5.13, 12.73, 8.64], [0.01, 16.17, 9.49], [0.0, 21.51, 9.62], [1.95, 18.75, 10.5], [-1.95, 7.1, 10.5], [-3.51, 9.01, 10.75], [3.51, 16.94, 11.03], [1.73, 12.95, 11.08], [5.3, 12.95, 11.08], [-1.61, 3.76, 11.18], [1.61, 15.4, 11.18], [-1.7, 10.52, 11.27], [-5.33, 10.52, 11.27], [-0.0, 18.96, 11.95], [0.0, 15.96, 12.94], [1.76, 12.77, 13.54], [5.27, 12.77, 13.54], [1.58, 19.54, 13.7], [-1.58, 7.89, 13.7], [-1.76, 10.33, 13.73], [-5.27, 10.33, 13.73], [-3.51, 6.35, 13.93], [3.51, 14.35, 14.08], [-1.93, 4.54, 14.48], [1.93, 16.19, 14.48], [0.0, 13.31, 15.11], [0.0, 19.13, 15.54], [-1.93, 10.37, 16.18], [-5.09, 10.37, 16.18], [-3.51, 8.52, 16.58], [3.51, 12.17, 16.73], [1.76, 16.16, 16.93], [-1.76, 4.51, 16.93], [1.58, 13.71, 16.96], [5.44, 13.71, 16.96], [-1.76, 6.95, 17.12], [1.76, 18.6, 17.12], [0.0, 21.78, 17.72], [0.0, 13.16, 18.77], [1.76, 16.35, 19.37], [-1.76, 4.7, 19.37], [-1.58, 9.59, 19.52], [-5.44, 9.59, 19.52], [-1.76, 7.14, 19.56], [1.76, 18.79, 19.56], [-3.51, 11.12, 19.75], [3.51, 14.78, 19.9], [1.93, 12.93, 20.3], [5.09, 12.93, 20.3], [0.0, 15.81, 20.94], [0.0, 21.64, 21.37], [1.93, 18.75, 22.0], [-1.93, 7.1, 22.0], [-3.51, 8.95, 22.41], [3.51, 16.95, 22.55], [1.76, 12.96, 22.75], [5.27, 12.96, 22.75], [-1.58, 3.76, 22.78], [1.58, 15.41, 22.78], [-1.76, 10.52, 22.94], [-5.27, 10.52, 22.94], [0.0, 18.99, 23.54], [0.02, 15.96, 24.58], [1.82, 12.78, 25.19], [5.38, 12.79, 25.27], [1.53, 19.47, 25.4], [-1.66, 7.84, 25.29], [-1.88, 10.29, 25.36], [-5.21, 10.27, 25.39], [-3.55, 6.28, 25.64], [3.56, 14.33, 25.82], [-1.9, 4.52, 26.21], [1.9, 16.15, 26.22], [0.06, 13.24, 26.82], [-0.18, 18.93, 27.15], [-2.11, 10.27, 27.77], [-5.23, 10.32, 27.82], [-3.65, 8.49, 28.44], [3.67, 12.21, 28.41], [2.04, 16.33, 28.83], [-1.55, 4.35, 28.73], [1.8, 13.83, 28.61], [5.77, 13.57, 28.82], [-1.73, 6.81, 28.74], [1.5, 18.64, 28.81], [-0.76, 20.52, 29.48], [2.21, 5.41, 42.89], [0.34, 2.17, 42.68], [-0.26, 4.63, 42.0], [6.2, 12.03, 40.98], [-1.36, 2.89, 40.37], [1.69, 4.53, 40.11], [6.04, 11.81, 38.25], [-0.97, 3.48, 38.03], [1.53, 4.31, 37.43], [4.98, 13.37, 36.33], [0.44, 2.56, 35.73], [0.46, 5.86, 35.51], [4.82, 13.17, 33.65], [0.78, 3.13, 33.36], [0.29, 5.64, 32.77], [-0.38, 1.43, 31.65], [-0.9, 3.94, 31.03], [2.27, 5.48, 30.91], [-0.8, 7.07, 42.89], [4.35, 15.48, 42.68], [-3.27, 6.3, 42.0], [3.19, 13.7, 40.98], [2.65, 16.21, 40.37], [-1.33, 6.19, 40.11], [3.03, 13.48, 38.25], [3.05, 16.79, 38.03], [-1.48, 5.97, 37.43], [1.97, 15.04, 36.33], [4.45, 15.88, 35.73], [-2.55, 7.54, 35.51], [1.77, 14.82, 33.64], [-2.2, 4.81, 33.39], [-2.74, 7.31, 32.8], [3.73, 14.68, 31.8], [3.13, 17.07, 31.06], [-0.81, 7.31, 30.98], [4.21, 12.06, 42.89], [2.34, 8.83, 42.68], [1.75, 11.29, 42.0], [1.19, 7.04, 40.98], [0.64, 9.55, 40.37], [3.69, 11.19, 40.11], [1.02, 6.82, 38.25], [1.04, 10.13, 38.03], [3.53, 10.97, 37.43], [-0.04, 8.38, 36.33], [2.45, 9.22, 35.73], [2.47, 12.52, 35.54], [-0.2, 8.15, 33.61], [2.84, 9.77, 33.37], [2.31, 12.29, 32.87], [1.74, 8.01, 31.63], [1.22, 10.53, 31.15], [4.17, 12.21, 30.96], [-3.81, 8.74, 42.89], [1.34, 17.15, 42.68], [0.75, 19.61, 42.0], [0.18, 15.36, 40.98], [-0.36, 17.87, 40.37], [-4.34, 7.86, 40.11], [0.02, 15.14, 38.25], [0.04, 18.45, 38.03], [-4.5, 7.64, 37.43], [-1.05, 16.7, 36.33], [1.44, 17.54, 35.73], [1.46, 20.85, 35.52], [-1.23, 16.49, 33.6], [1.83, 18.11, 33.4], [1.35, 20.67, 32.82], [0.75, 16.36, 31.73], [0.27, 18.95, 31.13], [-3.71, 8.96, 30.92], [1.2, 13.73, 42.89], [-0.67, 10.49, 42.68], [-1.26, 12.95, 42.0], [-1.83, 8.71, 40.98], [-2.37, 11.21, 40.37], [0.68, 12.85, 40.11], [-1.99, 8.48, 38.25], [-1.97, 11.8, 38.03], [0.52, 12.63, 37.43], [-3.05, 10.04, 36.33], [-0.56, 10.88, 35.73], [-0.55, 14.19, 35.51], [-3.19, 9.84, 33.63], [-0.18, 11.46, 33.39], [-0.72, 13.96, 32.76], [-1.26, 9.74, 31.79], [-1.75, 12.17, 30.96], [1.3, 13.89, 31.01], [-1.81, 15.39, 42.89], [-3.68, 12.16, 42.68], [-4.27, 14.62, 42.0], [-4.84, 10.37, 40.98], [-5.38, 12.88, 40.37], [-2.33, 14.52, 40.11], [-5.0, 10.15, 38.25], [-4.98, 13.46, 38.03], [-2.49, 14.3, 37.43], [-6.06, 11.71, 36.33], [-3.58, 12.55, 35.73], [-3.56, 15.86, 35.5], [-6.21, 11.53, 33.59], [-3.19, 13.11, 33.37], [-3.71, 15.6, 32.75], [-4.24, 11.38, 31.68], [-4.93, 13.83, 31.02], [-1.72, 15.61, 30.88], [0.2, 22.05, 42.89], [-1.67, 18.81, 42.68], [4.76, 9.62, 42.0], [-2.83, 17.03, 40.98], [3.66, 7.89, 40.37], [-0.32, 21.17, 40.11], [-2.99, 16.8, 38.25], [4.05, 8.47, 38.03], [-0.48, 20.95, 37.43], [2.97, 6.71, 36.33], [-1.57, 19.2, 35.73], [5.48, 10.86, 35.52], [2.81, 6.48, 33.58], [-1.18, 19.8, 33.35], [5.33, 10.67, 32.83], [-2.26, 18.07, 31.67], [4.23, 8.93, 31.07], [0.26, 22.23, 30.91]], "largest_force_eV_per_A": 0.031}, "notes_on_the_results": {"warnings": ["The Fermi level has reached r²SCAN's own conduction band, whose carriers hold it back, so the barriers are less sure. The edges are read just behind the relaxed atoms.", "TaAs₂ has few states at its Fermi level, which its faces, strain or doping can therefore move, and it's calculated without spin–orbit coupling.", "The joined cell has rearranged, moving an atom of Pd in PdSe by 1.5 Å, and another search could end elsewhere."]}, "run_times": ["structure search with the learned potential PET-MAD and D3 (318 atoms): 824 s on 16 vCPUs (AMD EPYC).", "r²SCAN+rVV10 potentials and edges of a bulk crystal in our DFT code (48 atoms): 15 s on 16 vCPUs (AMD EPYC).", "HSE06 band edges of a bulk crystal in our DFT code (48 atoms): 32 s on 60 vCPUs (AMD EPYC).", "r²SCAN+rVV10 relaxation of a slab in our DFT code, 2 runs (318 atoms): 1,262 to 2,656 s each on 60 vCPUs (AMD EPYC).", "r²SCAN+rVV10 single point of a slab in our DFT code, 2 runs (318 atoms): 490 to 804 s each on 60 vCPUs (AMD EPYC, Intel Xeon).", "r²SCAN+rVV10 relaxation of a slab in our DFT code, 3 runs (126 to 192 atoms): 156 to 1,602 s each on 16 vCPUs (Intel Xeon).", "r²SCAN+rVV10 single point of a slab in our DFT code, 3 runs (126 to 192 atoms): 87 to 558 s each on 16 vCPUs (Intel Xeon).", "r²SCAN+rVV10 relaxation of a slab in our DFT code, with no result as it stopped with an error, 4 runs: 742 to 1,080 s each on 16 vCPUs (Intel Xeon).", "r²SCAN+rVV10 single point of a slab in our DFT code, with no result as it stopped with an error, 4 runs: 560 to 917 s each on 16 vCPUs (Intel Xeon)."]}